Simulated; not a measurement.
{"formula": "EuAg3P2S8", "space_group": "C2/c", "property": "orbital make-up of the electronic states", "method": {"name": "r²SCAN, with Löwdin's projections of the states", "program": "our DFT code", "known_error": "In our tests on 61 crystals, our DFT code and VASP agreed within 0.05 eV on a centre and 1 point on a share nine times in ten, but another choice of orbitals often changes a share by 10 to 60% of itself, and typically moves a centre by 0.1 eV, or by 0.3 for an early metal's d and 0.7 for a metal's p."}, "notes": ["Our DFT code projects the states on free atoms' orbitals, made orthogonal by Löwdin's method, and our own script averages over energy, so counts and shares are approximate.", "A shell's centre is the mean energy of the middle 80% of its filled states, over all its element's atoms, and its marks are the means around their 10% and 90% points. Its count includes its share of the bonds, so a formally empty shell has one too.", "Energies are from the Fermi level, and states are counted down to −12 eV, or −17 for Eu 5d, P 3p and S 3p. A shell may have gaps between its marks, so its centre is a mean and needn't be a level. Weight in a distant band can pull a mark far out, and the centre too.", "Densities of states are of both spins, and are converged to about 5%, except beside narrow peaks and in dips. Those at the Fermi level are averaged over about 0.1 eV, so beside a steep edge they take in its tail.", "The rest of the states lies in shells that aren't named, such as most elements' outer s, or in no orbital, as between the atoms. Most metals' empty p shells aren't projected on, so their neighbours' counts and shares take in part of that weight.", "The d shell of Eu is wide enough to take in part of the neighbours' states, so its weight in the filled states and at the Fermi level can be too high.", "These states are calculated without spin–orbit coupling, which would split Eu 4f.", "The remaining notes are on the crystal's structure and ground state.", "r²SCAN can make the volume of a compound of divalent Eu 5% too small.", "r²SCAN can choose the wrong magnetic order in a metal."], "caution": "The crystal's structure or ground state is in some doubt; see the notes after the results.", "structure": {"cell": {"a": 16.925, "b": 9.411, "c": 9.568, "beta": 123.32}, "sites": [["Ag", "4e", 0, 0.072, 0.25], ["Ag", "8f", 0.1487, 0.1094, 0.7649], ["Eu", "4e", 0, 0.4637, 0.25], ["P", "8f", 0.0995, 0.2527, 0.0673], ["S", "8f", 0.0407, 0.315, 0.5784], ["S", "8f", 0.1261, 0.0518, 0.0168], ["S", "8f", 0.138, 0.2489, 0.31], ["S", "8f", 0.1725, 0.4013, 0.0282]], "relaxed_in": "r²SCAN", "starting_structure": "a guess, made by putting other elements into another crystal's structure, and relaxing or resizing it with learned potentials"}, "values": {"filled_shells": {"Ag 4d": {"electrons_per_atom": 9.8, "centre_eV": -3.19, "lower_mark_eV": -4.4, "upper_mark_eV": -1.5}, "Eu 5d": {"electrons_per_atom": 1.6, "centre_eV": null, "lower_mark_eV": null, "upper_mark_eV": -0.9}, "Eu 4f": {"electrons_per_atom": 6.6, "centre_eV": -0.71, "lower_mark_eV": -1.2, "upper_mark_eV": -0.3}, "P 3p": {"electrons_per_atom": 2.8, "centre_eV": null, "lower_mark_eV": null, "upper_mark_eV": -4.0}, "S 3p": {"electrons_per_atom": 4.6, "centre_eV": -2.81, "lower_mark_eV": -6.1, "upper_mark_eV": -0.6}}, "states_at_the_fermi_level_per_eV_per_atom": 0.54, "mean_states_per_eV_per_atom_in_ranges_from_the_fermi_level": {"−1.5 to 0 eV": 1.03, "−0.3 to 0 eV": 0.49, "0 to 0.3 eV": 0.23, "0 to 1.5 eV": 0.046}, "shares_at_the_fermi_level_percent": {"Eu 4f": 43, "S 3p": 42, "Ag 4d": 12, "Eu 5d": 1, "the rest": 2}, "states_at_the_fermi_level_per_eV_per_atom_of_its_element": {"Ag 4d": 0.29, "Eu 5d": 0.076, "Eu 4f": 3.23, "P 3p": 0.016, "S 3p": 0.4}}, "ground_state": {"method": "r²SCAN", "program": "our DFT code", "energy_above_hull_meV_per_atom": 2, "magnetic_order": "ferromagnetic", "kind_of_order_is_decided_in_this_method": false}, "notes_on_the_results": {"notes": ["Part of Eu 5d lies far down, among the s bands, which pull its lower mark down to −13.6 eV, and can pull its centre too, which comes out at −4.54 eV, so neither is given as a value.", "Part of P 3p lies far down, among the s bands, which pull its lower mark down to −13.3 eV, and can pull its centre too, which comes out at −7.97 eV, so neither is given as a value.", "Within 1.5 eV of the Fermi level the density of states, per eV and atom and averaged over about 0.1 eV, is highest (1.46) at −0.90 eV. Within 1.5 eV of the Fermi level it is lowest (0.000) at +1.40 eV.", "The remaining notes are on the crystal's structure and ground state.", "The magnetic order is undecided, since the lowest states are too close to rank with confidence.", "The ground state's Fermi level lies about 0.2 eV below a gap of about 2.3 eV, with 2 holes between them for every 28 atoms. r²SCAN puts europium's filled 4f states too high, which often closes a gap, and then makes its magnetic order unreliable. In that functional the crystal's electrons nearly fill whole bands, so the real one may well be a semiconductor."]}, "run_times": {"this_property": ["Our DFT code, r²SCAN single point with density of states (28 atoms, 5×5×5 k-mesh, 900-point k-mesh for the density of states, spin-polarised): 18 min on 16 vCPUs (Intel Xeon)."]}}